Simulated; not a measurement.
{"series": "On oxides, a metal atom takes 2 Cl and then 2 THF", "what_changes": "the surface", "about": "These values are gathered from the members' own records, and the series may have further members that aren't given here. A pair of members is compared in the methods that have both. The methods disagree on it if two put it in opposite orders, each by more than any stated margin, and it's otherwise too close to tell if one is within that margin. Signs are counted likewise. A percentage is null where the mean size is within the margin. Agreement between methods doesn't show that they're right.", "quantities": [{"quantity": "the energy to take up the last ligand, in eV", "methods_and_checks": ["A model of a step in thermal atomic layer etching. Materials and reagents are varied systematically, so this pair needn't be a known or workable etch. Each value is the energy of its equation's right side less the left, so a large positive one is a very unfavourable step. What isn't in square brackets is a gas. Each gas is the one written molecule, though some would condense or form dimers, as those of Al and Ga do strongly. Plane-wave PAW DFT, with no zero-point terms. Learned potentials proposed the structures, r²SCAN+rVV10 converged them, and any other method is a single point on those. RPBE has no dispersion term, so can put a state that dispersion binds, as it does a large adsorbed molecule, far too high. This sort of step hasn't been checked against measurements on surfaces. With two or more ligands on the atom, one search alone can miss a far lower form. "], "members": [{"member": "bare MgO(100)", "note": "[Mg with 2 Cl and 1 THF, 2 H] + THF → [Mg with 2 Cl and 2 THF, 2 H]. With 2 Cl and 2 THF, the Mg atom has moved 2.9 Å from its site, and is already partly removed. THF is tetrahydrofuran. By a learned potential, the surface with 2 Cl and 2 THF on its Mg atom and 2 H on its O atoms is metastable by about 0.7 eV.", "r²SCAN+rVV10": -0.41, "HSE06-D3(BJ)": -0.39, "rev-vdW-DF2": -0.31, "RPBE": 0.53, "ωB97M-V": -0.53}, {"member": "bare wurtzite ZnO(10-10)", "note": "[Zn with 2 Cl and 1 THF, 2 H] + THF → [Zn with 2 Cl and 2 THF, 2 H]. With 2 Cl and 1 THF, the Zn atom has moved 5.6 Å from its site, and is already partly removed. With 2 Cl and 2 THF, the Zn atom has moved 7.2 Å from its site, and is already partly removed. THF is tetrahydrofuran. By a learned potential, the surface with 2 Cl and 1 THF on its Zn atom and 2 H on its O atoms is metastable by about 0.5 eV.", "r²SCAN+rVV10": -0.75, "HSE06-D3(BJ)": -0.73, "rev-vdW-DF2": -0.63, "RPBE": 0.22, "ωB97M-V": -0.76}], "agreement": {"margin": 0.03, "all methods but RPBE": {"on_each_member's_sign": {"agree": 2, "disagree": 0}, "on_each_pair's_order": {"agree": 1, "disagree": 0}}, "all methods": {"on_each_member's_sign": {"agree": 0, "disagree": 2}, "on_each_pair's_order": {"agree": 1, "disagree": 0}}, "HSE06-D3(BJ) against r²SCAN+rVV10": {"on_each_member's_sign": {"agree": 2, "disagree": 0}, "on_each_pair's_order": {"agree": 1, "disagree": 0}, "mean_difference": 0.02, "mean_absolute_difference_as_percent_of_the_mean_size": 3.4, "mean_absolute_difference_in_changes_between_members_as_percent_of_their_mean_size": 0.0}, "rev-vdW-DF2 against r²SCAN+rVV10": {"on_each_member's_sign": {"agree": 2, "disagree": 0}, "on_each_pair's_order": {"agree": 1, "disagree": 0}, "mean_difference": 0.11, "mean_absolute_difference_as_percent_of_the_mean_size": 19.0, "mean_absolute_difference_in_changes_between_members_as_percent_of_their_mean_size": 5.9}, "ωB97M-V against r²SCAN+rVV10": {"on_each_member's_sign": {"agree": 2, "disagree": 0}, "on_each_pair's_order": {"agree": 1, "disagree": 0}, "mean_difference": -0.065, "mean_absolute_difference_as_percent_of_the_mean_size": 11.2, "mean_absolute_difference_in_changes_between_members_as_percent_of_their_mean_size": 32.4}, "RPBE against r²SCAN+rVV10": {"on_each_member's_sign": {"agree": 0, "disagree": 2}, "on_each_pair's_order": {"agree": 1, "disagree": 0}, "mean_difference": 0.955, "mean_absolute_difference_as_percent_of_the_mean_size": 164.7, "mean_absolute_difference_in_changes_between_members_as_percent_of_their_mean_size": 8.8}}}, {"quantity": "the energy for the atom to leave with its ligands, in eV", "methods_and_checks": ["A model of a step in thermal atomic layer etching. Materials and reagents are varied systematically, so this pair needn't be a known or workable etch. Each value is the energy of its equation's right side less the left, so a large positive one is a very unfavourable step. What isn't in square brackets is a gas. Each gas is the one written molecule, though some would condense or form dimers, as those of Al and Ga do strongly. Plane-wave PAW DFT, with no zero-point terms. Learned potentials proposed the structures, r²SCAN+rVV10 converged them, and any other method is a single point on those. RPBE has no dispersion term, so can put a state that dispersion binds, as it does a large adsorbed molecule, far too high. This sort of step hasn't been checked against measurements on surfaces. With two or more ligands on the atom, one search alone can miss a far lower form. "], "members": [{"member": "bare MgO(100)", "note": "[Mg with 2 Cl and 2 THF, 2 H] → [vacancy, 2 H] + MgCl₂(THF)₂. With 2 Cl and 2 THF, the Mg atom has moved 2.9 Å from its site, and is already partly removed. By a learned potential, the surface with 2 Cl and 2 THF on its Mg atom and 2 H on its O atoms is metastable by about 0.7 eV.", "r²SCAN+rVV10": 2.53, "HSE06-D3(BJ)": 3.02, "rev-vdW-DF2": 2.09, "RPBE": 0.13, "ωB97M-V": 2.63}, {"member": "bare wurtzite ZnO(10-10)", "note": "[Zn with 2 Cl and 2 THF, 2 H] → [vacancy, 2 H] + ZnCl₂(THF)₂. With 2 Cl and 2 THF, the Zn atom has moved 7.2 Å from its site, and is already partly removed. By a learned potential, the surface with 2 Cl and 2 THF on its Zn atom and 2 H on its O atoms is metastable by about 0.4 eV.", "r²SCAN+rVV10": 3.16, "HSE06-D3(BJ)": 3.25, "rev-vdW-DF2": 2.66, "RPBE": 0.83, "ωB97M-V": 3.2}], "agreement": {"margin": 0.03, "all methods but RPBE": {"on_each_member's_sign": {"agree": 2, "disagree": 0}, "on_each_pair's_order": {"agree": 1, "disagree": 0}}, "all methods": {"on_each_member's_sign": {"agree": 2, "disagree": 0}, "on_each_pair's_order": {"agree": 1, "disagree": 0}}, "HSE06-D3(BJ) against r²SCAN+rVV10": {"on_each_member's_sign": {"agree": 2, "disagree": 0}, "on_each_pair's_order": {"agree": 1, "disagree": 0}, "mean_difference": 0.29, "mean_absolute_difference_as_percent_of_the_mean_size": 10.2, "mean_absolute_difference_in_changes_between_members_as_percent_of_their_mean_size": 63.5}, "rev-vdW-DF2 against r²SCAN+rVV10": {"on_each_member's_sign": {"agree": 2, "disagree": 0}, "on_each_pair's_order": {"agree": 1, "disagree": 0}, "mean_difference": -0.47, "mean_absolute_difference_as_percent_of_the_mean_size": 16.5, "mean_absolute_difference_in_changes_between_members_as_percent_of_their_mean_size": 9.5}, "ωB97M-V against r²SCAN+rVV10": {"on_each_member's_sign": {"agree": 2, "disagree": 0}, "on_each_pair's_order": {"agree": 1, "disagree": 0}, "mean_difference": 0.07, "mean_absolute_difference_as_percent_of_the_mean_size": 2.5, "mean_absolute_difference_in_changes_between_members_as_percent_of_their_mean_size": 9.5}, "RPBE against r²SCAN+rVV10": {"on_each_member's_sign": {"agree": 2, "disagree": 0}, "on_each_pair's_order": {"agree": 1, "disagree": 0}, "mean_difference": -2.37, "mean_absolute_difference_as_percent_of_the_mean_size": 83.1, "mean_absolute_difference_in_changes_between_members_as_percent_of_their_mean_size": 11.1}}}, {"quantity": "the energy of the whole removal from this site, in eV", "methods_and_checks": ["A model of a step in thermal atomic layer etching. Materials and reagents are varied systematically, so this pair needn't be a known or workable etch. Each value is the energy of its equation's right side less the left, so a large positive one is a very unfavourable step. What isn't in square brackets is a gas. Each gas is the one written molecule, though some would condense or form dimers, as those of Al and Ga do strongly. Plane-wave PAW DFT, with no zero-point terms. Learned potentials proposed the structures, r²SCAN+rVV10 converged them, and any other method is a single point on those. RPBE has no dispersion term, so can put a state that dispersion binds, as it does a large adsorbed molecule, far too high. This sort of step hasn't been checked against measurements on surfaces. With two or more ligands on the atom, one search alone can miss a far lower form. "], "members": [{"member": "bare MgO(100)", "note": "[surface] + 2 HCl + 2 THF → [vacancy, 2 H] + MgCl₂(THF)₂.", "r²SCAN+rVV10": -1.44, "HSE06-D3(BJ)": -1.13, "rev-vdW-DF2": -1.21, "RPBE": -0.77, "ωB97M-V": -1.39}, {"member": "bare wurtzite ZnO(10-10)", "note": "[surface] + 2 HCl + 2 THF → [vacancy, 2 H] + ZnCl₂(THF)₂.", "r²SCAN+rVV10": -2.83, "HSE06-D3(BJ)": -2.68, "rev-vdW-DF2": -2.61, "RPBE": -2.14, "ωB97M-V": -2.89}], "agreement": {"margin": 0.03, "all methods but RPBE": {"on_each_member's_sign": {"agree": 2, "disagree": 0}, "on_each_pair's_order": {"agree": 1, "disagree": 0}}, "all methods": {"on_each_member's_sign": {"agree": 2, "disagree": 0}, "on_each_pair's_order": {"agree": 1, "disagree": 0}}, "HSE06-D3(BJ) against r²SCAN+rVV10": {"on_each_member's_sign": {"agree": 2, "disagree": 0}, "on_each_pair's_order": {"agree": 1, "disagree": 0}, "mean_difference": 0.23, "mean_absolute_difference_as_percent_of_the_mean_size": 10.8, "mean_absolute_difference_in_changes_between_members_as_percent_of_their_mean_size": 11.5}, "rev-vdW-DF2 against r²SCAN+rVV10": {"on_each_member's_sign": {"agree": 2, "disagree": 0}, "on_each_pair's_order": {"agree": 1, "disagree": 0}, "mean_difference": 0.225, "mean_absolute_difference_as_percent_of_the_mean_size": 10.5, "mean_absolute_difference_in_changes_between_members_as_percent_of_their_mean_size": 0.7}, "ωB97M-V against r²SCAN+rVV10": {"on_each_member's_sign": {"agree": 2, "disagree": 0}, "on_each_pair's_order": {"agree": 1, "disagree": 0}, "mean_difference": -0.005, "mean_absolute_difference_as_percent_of_the_mean_size": 2.6, "mean_absolute_difference_in_changes_between_members_as_percent_of_their_mean_size": 7.9}, "RPBE against r²SCAN+rVV10": {"on_each_member's_sign": {"agree": 2, "disagree": 0}, "on_each_pair's_order": {"agree": 1, "disagree": 0}, "mean_difference": 0.68, "mean_absolute_difference_as_percent_of_the_mean_size": 31.9, "mean_absolute_difference_in_changes_between_members_as_percent_of_their_mean_size": 1.4}}}, {"quantity": "the energy of the whole removal from the bulk crystal, in eV", "methods_and_checks": ["A model of a step in thermal atomic layer etching. Materials and reagents are varied systematically, so this pair needn't be a known or workable etch. Each value is the energy of its equation's right side less the left, so a large positive one is a very unfavourable step. What isn't in square brackets is a gas. Each gas is the one written molecule, though some would condense or form dimers, as those of Al and Ga do strongly. Plane-wave PAW DFT, with no zero-point terms. Learned potentials proposed the structures, r²SCAN+rVV10 converged them, and any other method is a single point on those. RPBE has no dispersion term, so can put a state that dispersion binds, as it does a large adsorbed molecule, far too high. This sort of step hasn't been checked against measurements on surfaces. With two or more ligands on the atom, one search alone can miss a far lower form. "], "members": [{"member": "bare MgO(100)", "note": "[Mg's share of the crystal] + 2 HCl + 2 THF → MgCl₂(THF)₂ + H₂O. It doesn't depend on the face.", "r²SCAN+rVV10": -0.99, "HSE06-D3(BJ)": -0.77, "rev-vdW-DF2": -0.95, "RPBE": -0.99, "ωB97M-V": -1.0}, {"member": "bare wurtzite ZnO(10-10)", "note": "[Zn's share of the crystal] + 2 HCl + 2 THF → ZnCl₂(THF)₂ + H₂O. It doesn't depend on the face.", "r²SCAN+rVV10": -1.59, "HSE06-D3(BJ)": -1.52, "rev-vdW-DF2": -1.51, "RPBE": -1.38, "ωB97M-V": -1.63}], "agreement": {"margin": 0.03, "all methods but RPBE": {"on_each_member's_sign": {"agree": 2, "disagree": 0}, "on_each_pair's_order": {"agree": 1, "disagree": 0}}, "all methods": {"on_each_member's_sign": {"agree": 2, "disagree": 0}, "on_each_pair's_order": {"agree": 1, "disagree": 0}}, "HSE06-D3(BJ) against r²SCAN+rVV10": {"on_each_member's_sign": {"agree": 2, "disagree": 0}, "on_each_pair's_order": {"agree": 1, "disagree": 0}, "mean_difference": 0.145, "mean_absolute_difference_as_percent_of_the_mean_size": 11.2, "mean_absolute_difference_in_changes_between_members_as_percent_of_their_mean_size": 25.0}, "rev-vdW-DF2 against r²SCAN+rVV10": {"on_each_member's_sign": {"agree": 2, "disagree": 0}, "on_each_pair's_order": {"agree": 1, "disagree": 0}, "mean_difference": 0.06, "mean_absolute_difference_as_percent_of_the_mean_size": 4.7, "mean_absolute_difference_in_changes_between_members_as_percent_of_their_mean_size": 6.7}, "ωB97M-V against r²SCAN+rVV10": {"on_each_member's_sign": {"agree": 2, "disagree": 0}, "on_each_pair's_order": {"agree": 1, "disagree": 0}, "mean_difference": -0.025, "mean_absolute_difference_as_percent_of_the_mean_size": 1.9, "mean_absolute_difference_in_changes_between_members_as_percent_of_their_mean_size": 5.0}, "RPBE against r²SCAN+rVV10": {"on_each_member's_sign": {"agree": 2, "disagree": 0}, "on_each_pair's_order": {"agree": 1, "disagree": 0}, "mean_difference": 0.105, "mean_absolute_difference_as_percent_of_the_mean_size": 8.1, "mean_absolute_difference_in_changes_between_members_as_percent_of_their_mean_size": 35.0}}}]}